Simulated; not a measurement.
{"formula": "Ba3TiIr2O9", "space_group": "P6_3/mmc", "property": "a calculation that gave no result", "of": {"calculation": "the phonons' Boltzmann equation", "settings": {"functional": "r2SCAN", "temperature": 300, "grain": 100}}, "method": {"name": "the phonons' Boltzmann equation, for the crystal as relaxed in r²SCAN", "program": "dft"}, "notes": ["The remaining notes are on the crystal's structure and ground state.", "Without a U, r²SCAN can turn an insulating oxide or halide with moments into a metal.", "The magnetic orders were compared without spin–orbit coupling, which is strong on Ir, and can change which is lowest.", "r²SCAN can give a metal moments that are too large, or that the real one lacks, and can choose the wrong order."], "caution": "The crystal's structure or ground state is in some doubt; see the notes after the results.", "structure": {"cell": {"a": 5.711, "c": 14.235}, "sites": [["Ba", "2b", 0, 0, 0.25], ["Ba", "4f", "1/3", "2/3", 0.0892], ["Ti", "2a", 0, 0, 0], ["Ir", "4f", "1/3", "2/3", 0.6569], ["O", "6h", 0.5125, 0.025, 0.25], ["O", "12k", 0.1642, 0.3284, 0.5785]], "relaxed_in": "r²SCAN", "starting_structure": "a guess, made by putting other elements into another crystal's structure, and relaxing or resizing it with learned potentials"}, "ground_state": {"method": "r²SCAN", "program": "dft", "energy_above_hull_meV_per_atom": 0, "magnetic_order": "ferromagnetic"}, "notes_on_the_results": {"notes": ["The conductivity isn't settled, since in 1 of the first 2 pairs of displaced supercells the electrons settled with other magnetic moments than the crystal's at rest. The supercells have other k-points and another smearing than the ground state, which can change a metal's moments too.", "The remaining notes are on the crystal's structure and ground state.", "The Ir ions lie on a symmetry axis and, by a rough count from the net moment, may have their d level partly filled, and no run started from a Jahn–Teller distortion that alternates from ion to ion. So r²SCAN could have missed a gap that needs such a distortion, or an order of the orbitals or charges.", "The ground state's Fermi level lies about 0.5 eV below a gap of about 1.6 eV, with 4 holes between them for every 30 atoms.", "Spin–orbit coupling takes the ground state's largest spin moment from 0.48 to 0.29 μB."]}, "run_times": {"this_calculation": ["Drawing of randomly displaced supercells: 3 s on 4 vCPUs (AMD EPYC).", "r²SCAN single point, 4 runs (spin-polarised): from 88 s to 5.4 min (both of those: 90 atoms, 18 k-points) on 16 vCPUs (AMD EPYC), summing to 12 min.", "Together these used 3.3 vCPU-hours."]}}